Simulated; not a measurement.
{"material": "P-4m2 AlInP₂(100) [zincblende (110)] on P6/mmm Li₃N(10-10)", "family": "junctions of semiconductors and insulators", "design": {"substrate": "Li3N", "film": "AlInP2", "fit": 1}, "method": "One abrupt interface between two stoichiometric slabs in vacuum, at 0 K, with the film strained to the substrate. Indices are on the axes of each space group's standard setting. Each crystal was relaxed beforehand in r²SCAN+rVV10 in VASP. The learned potential PET-MAD ranked its faces and endings, and with D3 chose the arrangement, and but for magnetic metals and some other magnets set the film's thinning and inner displacements and each slab's far face, which DFT holds as they are. r²SCAN+rVV10 in our DFT code (PAW, 480 eV, dipole correction) relaxed up to 6 Å on each side of the interface, and the same atoms of each slab alone, for up to three pairs of endings. The values are those of the pair with the highest work of separation less the cost of its two cuts, which is the potential's less what the bare slabs gain in DFT. Band edges are those of the unstrained bulk crystals in HSE06, plus any spin–orbit shift from r²SCAN in VASP, lined up by the atoms' potentials in each slab's middle, and followed to the interface along any field there.", "check_against_measurements": {"summary": "The valence offsets were compared with published measurements on 103 pairs, whatever face was measured, and the conduction offsets on 40, many of them derived from measured gaps. They were 0.91 and 0.93 eV off (root mean square). Half of the valence offsets were within 0.38 eV, but 19 missed by over 1 eV, and the worst by 3.9 eV. Sorted afterwards, those with a face that is said to be made neutral by a partly filled plane, or with a warning of a field, did no better than predicting no change, and those with a gap of over 6 eV were about 1.2 eV off. The work and the dipole are unchecked. About a fifth of the library was added after this comparison: most of its magnets, ordered alloys and semimetals, every crystal of over 24 atoms, and those with Pr, Nd or a noble gas.", "properties": {"valence offset": {"bar": "missed, with a mean error in a change of 0.92 eV, against a bar of 0.35 and 1.76 for predicting no change", "least_change_taken_as_resolved": "0.95 eV"}, "conduction offset": {"bar": "missed, with a mean error in a change of 0.70 eV, against a bar of 0.35 and 1.42 for predicting no change", "least_change_taken_as_resolved": "0.95 eV"}}}, "warnings": ["Under this face, AlInP₂'s ordered cell has planes with unlike shares of In and Al, where a random alloy's are alike. So its bare levels and the values belong to this ordering and ending, and needn't be the alloy's.", "AlInP₂ is a small ordered cell, which stands for a crystal whose mixed atoms are usually disordered. Its gap and band edges may differ from a random one's by a few tenths of an eV.", "Nothing tests how far the two crystals would react in time, or whether this interface could be grown. Other faces, endings or oxygen contents can give very different values."], "caution": "Some of these results are doubtful; see the notes after them.", "substrate": {"formula": "Li3N", "space_group": "P6/mmm", "lattice_lengths_A": [3.611, 3.611, 3.853], "face": "(10-10)", "cells_in_the_ending": 1, "outer_planes_before_relaxing": "Li, LiN at 1.0 Å, Li at 2.1 Å", "on_the_relaxed_bare_face": "each element's outermost atom lies at a depth of 0.0 Å for Li and 1.1 Å for N", "hse06_gap_eV": 2.01, "r2scan_rvv10_gap_without_spin_orbit_coupling_eV": 1.44, "spin_orbit_coupling_included": false, "bare_ionisation_energy_eV": 3.31, "bare_electron_affinity_eV": 1.3}, "film": {"formula": "AlInP2", "space_group": "P-4m2", "lattice_lengths_A": [4.0, 4.0, 5.688], "face": "(100)", "cells_in_the_ending": 1, "outer_planes_before_relaxing": "AlP, InP at 2.0 Å", "on_the_relaxed_bare_face": "each element's outermost atom lies at a depth of 0.0 Å for P, 0.7 Å for Al and 2.2 Å for In", "note": "The lattice lengths are the unstrained crystal's, and the bare levels the strained film's.", "hse06_gap_eV": 2.19, "r2scan_rvv10_gap_without_spin_orbit_coupling_eV": 1.84, "spin_orbit_coupling_included": true, "bare_ionisation_energy_eV": 5.8, "bare_electron_affinity_eV": 3.61}, "fit": "2 cells of AlInP₂(100) on 3 of Li₃N(10-10), with [010] along [0001], in 41.7 Å² and 136 atoms; the film is strained by −3.7% and −4.8% in the plane and +3.4% along its normal", "values": {"valence_offset_eV": -0.78, "conduction_offset_eV": -0.6, "work_of_separation_J_per_m2": 1.46, "shortest_distance_across_A": 1.83, "interface_dipole_eV": 1.72, "alignment": "staggered (type II), with the lower conduction edge in AlInP₂ and the higher valence edge in Li₃N"}, "standard_errors": {}, "definitions": {"valence_offset_eV": "The film's valence edge less the substrate's.", "conduction_offset_eV": "The film's conduction edge less the substrate's.", "work_of_separation_J_per_m2": "The energy to part the interface into two relaxed slabs, with the film still strained.", "shortest_distance_across_A": "The shortest distance between an atom of the substrate and one of the film.", "interface_dipole_eV": "How far joining raises the film's levels against the substrate's, from where a common vacuum level puts them."}, "search": ["the learned potential PET-MAD, with D3's dispersion, relaxed 32 placings of 2 pairs of endings, and has a work of separation of 1.64 J/m² for this one", "Li₃N ends, before relaxing and in one cell of its face, in Li, LiN at 1.0 Å, Li at 2.1 Å", "AlInP₂ ends, before relaxing and in one cell of its face, in AlP, InP at 2.0 Å", "AlInP₂'s indices are on its ordered cell's axes, and its (100) is the (110) face of its parent zincblende"], "other_endings": ["in the same DFT with AlInP₂ ending in InP, AlP at 2.0 Å, which ranks 0.19 J/m² behind: valence offset +0.15 eV, conduction offset +0.33 eV, dipole +2.44 eV and work of separation 1.27 J/m², with a bare ionisation energy of 5.60 eV for AlInP₂ and In–N nearest across (its joined cell's furthest atom, of Li, moved 1.98 Å; less sure, for a rearranged joined cell)"], "bonding": "shortest distance across 1.83 Å (Al–N, the film's atom first); contacts within 1.17 times their covalent radii and 0.7 Å of both atoms' shortest: Al–N 2.4 per nm² at 1.83 Å, P–Li 4.8 per nm² at 2.54 Å, Al–Li 2.4 per nm² at 2.78 Å", "structure": {"cell_A": [[0.0, 3.853, 0.0], [-10.832, 0.0, 0.0], [0.0, 0.0, 57.6]], "symbols": "Li Li N Li Li Li N Li Li Li N Li Li Li N Li Li Li N Li Li Li N Li Li Li N Li Li Li N Li Li Li N Li Li Li N Li Li Li N Li Li Li N Li Li Li N Li Li Li N Li Li Li N Li Li Li N Li Li Li N Li Li Li N Li Li Li N Li Li Li N Li Li Li N Li Li Li N Li Li Li N Li Li Li N Li In P Al P In P Al P In P Al P In P Al P In P Al P In P Al P In P Al P In P Al P In P Al P In P Al P", "substrate_atoms": 96, "positions_from_the_learned_potential_A": [[-7.22, 1.92, 6.64], [-5.41, 3.85, 7.64], [-5.42, 1.92, 7.69], [-3.61, 1.92, 8.73], [-5.42, 1.93, 9.75], [-7.22, 0.0, 10.79], [-7.22, 1.93, 10.79], [-5.42, 1.93, 11.82], [-7.22, 1.93, 12.86], [-5.42, 0.0, 13.9], [-5.42, 1.93, 13.9], [-3.61, 1.93, 14.94], [-5.42, 1.93, 15.98], [-7.22, 0.0, 17.03], [-7.22, 1.93, 17.03], [-5.42, 1.93, 18.07], [-7.22, 1.93, 19.11], [-5.42, 0.0, 20.15], [-5.42, 1.93, 20.15], [-3.61, 1.93, 21.2], [-5.42, 1.93, 22.24], [-7.22, 0.0, 23.28], [-7.22, 1.93, 23.28], [-5.42, 1.93, 24.32], [-7.22, 1.93, 25.36], [-5.46, 3.85, 26.46], [-5.49, 1.92, 26.45], [-3.61, 1.93, 27.36], [-5.34, 1.93, 28.63], [-6.75, 0.01, 30.07], [-6.7, 1.93, 30.18], [-4.67, 1.93, 30.76], [-3.61, 1.92, 6.64], [-1.8, 3.85, 7.64], [-1.81, 1.92, 7.69], [-0.0, 1.92, 8.73], [-1.81, 1.93, 9.75], [-3.61, 0.0, 10.79], [-3.61, 1.93, 10.79], [-1.81, 1.93, 11.82], [-3.61, 1.93, 12.86], [-1.81, 0.0, 13.9], [-1.81, 1.93, 13.9], [-0.0, 1.93, 14.94], [-1.81, 1.93, 15.98], [-3.61, 0.0, 17.03], [-3.61, 1.93, 17.03], [-1.81, 1.93, 18.07], [-3.61, 1.93, 19.11], [-1.81, 0.0, 20.15], [-1.81, 1.93, 20.15], [-0.0, 1.93, 21.2], [-1.81, 1.93, 22.24], [-3.61, 0.0, 23.28], [-3.61, 1.93, 23.28], [-1.81, 1.93, 24.32], [-3.61, 1.93, 25.36], [-1.75, 0.0, 26.34], [-1.82, 1.93, 26.27], [-10.37, 1.93, 27.67], [-1.68, 1.93, 28.27], [-3.44, 0.0, 29.35], [-3.49, 1.93, 29.23], [-1.95, 1.93, 30.34], [-10.83, 1.92, 6.64], [-9.02, 3.85, 7.64], [-9.03, 1.92, 7.69], [-7.22, 1.92, 8.73], [-9.03, 1.93, 9.75], [-10.83, 0.0, 10.79], [-0.0, 1.93, 10.79], [-9.03, 1.93, 11.82], [-10.83, 1.93, 12.86], [-9.03, 0.0, 13.9], [-9.03, 1.93, 13.9], [-7.22, 1.93, 14.94], [-9.03, 1.93, 15.98], [-10.83, 0.0, 17.03], [-10.83, 1.93, 17.03], [-9.03, 1.93, 18.07], [-10.83, 1.93, 19.11], [-9.03, 0.0, 20.15], [-9.03, 1.93, 20.15], [-7.22, 1.93, 21.2], [-9.03, 1.93, 22.24], [-10.83, 0.0, 23.28], [-10.83, 1.93, 23.28], [-9.03, 1.93, 24.32], [-10.83, 1.93, 25.36], [-8.99, 3.85, 26.35], [-8.96, 1.93, 26.31], [-7.35, 1.92, 27.46], [-8.89, 1.93, 29.72], [-10.83, 0.01, 29.72], [-0.08, 1.93, 29.59], [-10.45, 1.93, 31.48], [-10.39, 0.0, 50.38], [-6.36, 1.93, 50.96], [-7.29, 1.93, 48.78], [-8.58, 0.0, 48.7], [-10.0, 0.0, 46.62], [-6.15, 1.93, 46.67], [-7.27, 1.93, 44.58], [-8.57, 3.85, 44.58], [-9.98, 0.01, 42.52], [-6.12, 1.94, 42.51], [-7.27, 1.93, 40.45], [-8.57, 3.85, 40.45], [-9.98, 0.01, 38.38], [-6.12, 1.94, 38.38], [-7.23, 1.94, 36.27], [-8.52, 0.01, 36.31], [-9.82, 0.0, 34.18], [-6.25, 1.94, 34.07], [-7.4, 1.93, 31.88], [-8.83, 0.01, 31.9], [-4.97, 0.0, 50.38], [-0.94, 1.93, 50.96], [-1.87, 1.93, 48.78], [-3.17, 0.0, 48.7], [-4.58, 0.0, 46.62], [-0.73, 1.93, 46.67], [-1.86, 1.93, 44.58], [-3.15, 3.85, 44.58], [-4.56, 0.01, 42.52], [-0.7, 1.94, 42.51], [-1.86, 1.93, 40.45], [-3.15, 3.85, 40.45], [-4.56, 0.01, 38.38], [-0.7, 1.94, 38.38], [-1.91, 1.93, 36.4], [-3.22, 0.0, 36.25], [-4.69, 0.01, 34.18], [-0.56, 1.93, 34.48], [-2.29, 1.94, 33.02], [-3.15, 0.01, 32.05]], "relaxed_positions_A": [[-7.22, 1.92, 6.64], [-5.41, 3.85, 7.64], [-5.42, 1.92, 7.69], [-3.61, 1.92, 8.73], [-5.42, 1.93, 9.75], [-7.22, 0.0, 10.79], [-7.22, 1.93, 10.79], [-5.42, 1.93, 11.82], [-7.22, 1.93, 12.86], [-5.42, 0.0, 13.9], [-5.42, 1.93, 13.9], [-3.61, 1.93, 14.94], [-5.42, 1.93, 15.98], [-7.22, 0.0, 17.03], [-7.22, 1.93, 17.03], [-5.42, 1.93, 18.07], [-7.22, 1.93, 19.11], [-5.42, 0.0, 20.15], [-5.42, 1.93, 20.15], [-3.61, 1.93, 21.2], [-5.42, 1.93, 22.24], [-7.22, 0.0, 23.28], [-7.22, 1.93, 23.28], [-5.42, 1.93, 24.32], [-7.22, 1.93, 25.36], [-5.44, 3.85, 26.47], [-5.49, 1.93, 26.47], [-3.61, 1.93, 27.37], [-5.34, 1.93, 28.64], [-6.72, 0.0, 30.11], [-6.7, 1.93, 30.24], [-4.68, 1.93, 30.79], [-3.61, 1.92, 6.64], [-1.8, 3.85, 7.64], [-1.81, 1.92, 7.69], [-0.0, 1.92, 8.73], [-1.81, 1.93, 9.75], [-3.61, 0.0, 10.79], [-3.61, 1.93, 10.79], [-1.81, 1.93, 11.82], [-3.61, 1.93, 12.86], [-1.81, 0.0, 13.9], [-1.81, 1.93, 13.9], [0.0, 1.93, 14.94], [-1.81, 1.93, 15.98], [-3.61, 0.0, 17.03], [-3.61, 1.93, 17.03], [-1.81, 1.93, 18.07], [-3.61, 1.93, 19.11], [-1.81, 0.0, 20.15], [-1.81, 1.93, 20.15], [0.0, 1.93, 21.2], [-1.81, 1.93, 22.24], [-3.61, 0.0, 23.28], [-3.61, 1.93, 23.28], [-1.81, 1.93, 24.32], [-3.61, 1.93, 25.36], [-1.75, 0.0, 26.36], [-1.81, 1.93, 26.31], [-10.44, 1.93, 27.64], [-1.69, 1.93, 28.28], [-3.45, 0.0, 29.36], [-3.49, 1.93, 29.27], [-1.94, 1.93, 30.35], [-10.83, 1.92, 6.64], [-9.02, 3.85, 7.64], [-9.03, 1.92, 7.69], [-7.22, 1.92, 8.73], [-9.03, 1.93, 9.75], [-10.83, 0.0, 10.79], [-0.0, 1.93, 10.79], [-9.03, 1.93, 11.82], [-10.83, 1.93, 12.86], [-9.03, 0.0, 13.9], [-9.03, 1.93, 13.9], [-7.22, 1.93, 14.94], [-9.03, 1.93, 15.98], [-10.83, 0.0, 17.03], [-10.83, 1.93, 17.03], [-9.03, 1.93, 18.07], [-10.83, 1.93, 19.11], [-9.03, 0.0, 20.15], [-9.03, 1.93, 20.15], [-7.22, 1.93, 21.2], [-9.03, 1.93, 22.24], [-10.83, 0.0, 23.28], [-10.83, 1.93, 23.28], [-9.03, 1.93, 24.32], [-10.83, 1.93, 25.36], [-9.0, 3.85, 26.4], [-8.96, 1.93, 26.36], [-7.31, 1.93, 27.42], [-8.86, 1.93, 29.59], [-10.85, 0.0, 29.71], [-0.08, 1.93, 29.6], [-10.38, 1.93, 31.45], [-10.4, 0.0, 50.51], [-6.36, 1.93, 51.1], [-7.29, 1.93, 48.92], [-8.59, -0.0, 48.83], [-10.01, -0.0, 46.75], [-6.16, 1.93, 46.81], [-7.28, 1.93, 44.72], [-8.57, 3.85, 44.72], [-9.98, 0.01, 42.65], [-6.13, 1.94, 42.65], [-7.28, 1.93, 40.58], [-8.57, 3.85, 40.58], [-9.98, 0.01, 38.52], [-6.13, 1.94, 38.52], [-7.23, 1.93, 36.38], [-8.53, 0.01, 36.45], [-9.84, 0.01, 34.32], [-6.27, 1.93, 34.17], [-7.42, 1.93, 31.92], [-8.84, 0.0, 32.05], [-4.98, 0.0, 50.51], [-0.95, 1.93, 51.1], [-1.88, 1.93, 48.92], [-3.18, -0.0, 48.83], [-4.59, -0.0, 46.75], [-0.74, 1.93, 46.81], [-1.87, 1.93, 44.72], [-3.16, 3.85, 44.72], [-4.57, 0.01, 42.65], [-0.71, 1.94, 42.65], [-1.87, 1.93, 40.58], [-3.16, 3.85, 40.58], [-4.57, 0.01, 38.52], [-0.71, 1.94, 38.52], [-1.92, 1.93, 36.51], [-3.24, 0.01, 36.39], [-4.7, 0.01, 34.3], [-0.6, 1.93, 34.57], [-2.33, 1.93, 33.09], [-3.22, 0.01, 32.13]], "largest_force_eV_per_A": 0.024}, "notes_on_the_results": {"warnings": ["The joined cell has rearranged, moving an atom of Li in Li₃N by 1.6 Å, and another search could end elsewhere."]}, "run_times": ["structure search with the learned potential PET-MAD and D3 (136 atoms): 393 s on 16 vCPUs (AMD EPYC).", "r²SCAN+rVV10 potentials and edges of a bulk crystal in our DFT code, 2 runs (4 atoms): 4 to 5 s each on 16 vCPUs (AMD EPYC).", "HSE06 band edges of a bulk crystal in our DFT code, 2 runs (4 atoms): 6 to 7 s each on 16 vCPUs (AMD EPYC).", "r²SCAN+rVV10 relaxation of a slab in our DFT code, 5 runs (40 to 136 atoms): 29 to 207 s each on 16 vCPUs (Intel Xeon).", "r²SCAN+rVV10 single point of a slab in our DFT code, 5 runs (40 to 136 atoms): 12 to 110 s each on 16 vCPUs (AMD EPYC, Intel Xeon)."]}